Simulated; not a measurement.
{"reaction": "Si(CH3)3(N(CH3)2) + SiH(OSiH3)3 → Si(CH3)3(Si(OSiH3)3) + HN(CH3)2", "site": "SiH(OSiH3)3 stands for a hydride. The surface is silica.", "what": "Exchange. It breaks Si–N and H–Si, and makes Si–Si and H–N.", "about": "In area-selective deposition, unwanted growth often starts at a few sites or flaws of the surface that should stay bare. This is one first reaction at such a site, of a precursor, a fragment of one, an inhibitor, a co-reactant or a by-product. The second reactant is a small molecule that stands for one site of a surface, and its other groups only cap the bonds that would go on into the solid. It's free in the gas, so it lacks the solid's stiffness, crowding and neighbouring sites, and a cap that bends round and binds can set a value or a trend. Each molecule is taken as a monomer, though some dimerise, as many of Al's do. The entropies and rates are those of two free molecules, so they don't give a chance of sticking to a surface. The reaction was listed by rule, so the same pair may react faster in another way, and its molecules may never have been made. A complex may be held by a cap, and needn't be the lowest. Formulas show which atoms were joined at the start, and no multiple bonds.", "method": {"program": "PySCF 2.15.1, in Gaussian basis sets with density fitting. Elements beyond Kr have scalar-relativistic core potentials, and lighter ones no relativity.", "search": "The learned potential OrbMol-v2 searched each molecule's shapes, conformers and spins. It sought the path from random guesses with the bonds half made, and by drawing the free molecules together, and followed each saddle down on both sides. Isomers of one complex are taken to interconvert freely.", "structures": "The lowest few forms of each molecule and the lowest path's saddles were relaxed in ωB97X-D3(BJ), in def2-TZVP with def2-SVP on C and H. So were that path's intermediates, and the reactants' complex and the deepest one where the potential binds them by over 34 kJ/mol, in one whole spin. That functional also gave the harmonic vibrations (by finite differences), the dipoles, the Mayer bond orders and the Hirshfeld charges, whose free atoms are spherical, spin-restricted Hartree–Fock ones.", "energies": "Single points on those structures in def2-TZVPD, with no counterpoise correction. ωB97M-V is the main method, and each molecule has the spin that is lowest in it. Open shells are unrestricted, and so is a singlet saddle, pair's complex or molecule with a partly filled d shell, where ωB97X-D3(BJ) finds that lower. Those states were tested for stability only in that functional, from which the others start. The d⁰ molecules of Cr, Ru and Os were tested too, unless a doubt says otherwise, but are taken as open shells only where all four functionals prefer that by 8 kJ/mol or more, since exact exchange favours it. Other singlet molecules are restricted and untested. r²SCAN has no exact exchange, and usually puts barriers too low. Spin–orbit coupling is left out, but for the levels of free O, OH and halogen atoms, which are from separate first-order PBE0 runs in our DFT code.", "thermal_terms": "Ideal gases at 1 bar, of rigid rotors with unscaled harmonic vibrations, each in one conformer. The entropy of modes under about 100 cm⁻¹ is damped by Grimme's formula. All the methods share these terms.", "rates": "Transition-state theory from the free reactants over each saddle, with Eckart's tunnelling. That is in series with their meeting, as hard spheres 5 Å across, and with the products' parting, by detailed balance with such a meeting (or for a single product, with its falling apart at kT/h). They're forward rates, in the limit of high pressure, with any complex in a steady state. An error of 10 kJ/mol changes one eightfold at 300 °C. The shared entropies' error can be tenfold too, and isn't in the spread."}, "known_errors": ["Against measurements on small molecules, ωB97M-V missed three of our five marks. Its reaction enthalpies are off by 7 kJ/mol on average (8%) in 27 cases with no transition metal, which passed, and by 20 (24%) in 14 with one, which missed. Its 16 rates of abstraction are off threefold on average, which passed. Its 12 other rates are off twentyfold, and their changes between like cases by 106%, which missed. The worst are its only two of transition metals: Ti(NMe2)4 with NH3 is ten million times too slow, for no known reason, and Fe(CO)4 with H2, which changes spin, 20,000 times too fast. Its 20 activation energies are off by 7 kJ/mol (42%), which missed. In that order CCSD(T), which lacks that Ti case, is off by 6%, 16%, elevenfold, eightfold and 21%. Four more cases have no calculated rate. Nearly all the rates are of silanes and germanes, and none is of Mo, W, Ru, Rh or Ir, nor of an exchange between centres, a silylation, an addition to an oxo or a transfer of O.", "In 47 random cases with a rate, most of them small, a separate search from other random starts gave one over ten times higher in 1 (2%), by 300,000 times, and over ten times lower in 2.", "DFT refines only the potential's lowest saddle for a stage, unless that fails. ", "No site's model was checked against a measurement on a surface. So a small difference between two sites may be chance."], "molecules": {"Si(CH3)3(N(CH3)2)": {"spin": "singlet", "reacting_bonds": ["Si–N 1.74 Å, order 1.07"], "charges_e": ["Si +0.41"], "dipole_D": 0.31, "symmetry_number": 1}, "SiH(OSiH3)3": {"spin": "singlet", "reacting_bonds": ["H–Si 1.47 Å, order 0.97"], "dipole_D": 0.9, "symmetry_number": 3}, "Si(CH3)3(Si(OSiH3)3)": {"spin": "singlet", "reacting_bonds": ["Si–Si 2.32 Å, order 0.89"], "charges_e": ["Si +0.30"], "dipole_D": 0.79, "symmetry_number": 3}, "HN(CH3)2": {"spin": "singlet", "reacting_bonds": ["H–N 1.01 Å, order 0.98"], "dipole_D": 1.07, "symmetry_number": 1}}, "reaction_enthalpy_at_298_K_kJ_mol": {"ωB97M-V": 74.0, "PW6B95-D3(BJ)": 63.1, "PBE0-D3(BJ)": 54.4, "r²SCAN-D4": 65.4, "range": "19.6 kJ/mol, 31% of their mean size", "signs": "agree"}, "of_which_zero_point_kJ_mol": 5.2, "reaction_entropy_at_298_K_J_mol_K": -0.2, "ωB97M-V_reaction_free_energy_at_1_bar_kJ_mol": {"100 °C": 74.5, "200 °C": 75.0, "300 °C": 75.6, "400 °C": 76.3}, "paths": [{"whole_spin": "singlet", "tries": 248, "path": "The lowest found. A lower one may exist.", "stages": [{"imaginary_mode_cm-1": "117i", "enthalpy_over_the_free_reactants_at_298_K_kJ_mol": {"ωB97M-V": 182.6, "PW6B95-D3(BJ)": 179.6, "PBE0-D3(BJ)": 170.8, "r²SCAN-D4": 181.1, "range": "11.8 kJ/mol, 7% of their mean size", "signs": "agree"}, "of_which_zero_point_kJ_mol": 13.3, "entropy_at_298_K_J_mol_K": -202.1, "parting": ["Si–N 1.91 Å, order 0.69", "H–Si 2.38 Å, order 0.18"], "forming": ["Si–Si 3.02 Å, order 0.36", "H–N 1.04 Å, order 0.82"], "charge_on_the_first_reactants_atoms_e": 0.39, "structure_Å": "C 0.00 0.00 0.00; H 0.83 0.22 -0.68; H -0.19 -1.08 0.01; H 0.27 0.33 1.01; N -1.21 0.71 -0.45; C -2.36 0.52 0.46; H -2.21 1.11 1.37; H -3.27 0.86 -0.07; H -2.47 -0.54 0.71; Si -0.98 2.55 -0.95; C -2.46 3.67 -0.80; H -2.22 4.53 -0.15; H -2.76 4.04 -1.79; H -3.34 3.16 -0.38; C 0.09 3.04 0.53; H 1.08 2.54 0.56; H 0.29 4.12 0.45; H -0.40 2.88 1.50; C 0.15 2.67 -2.43; H 0.51 1.68 -2.74; H -0.40 3.09 -3.29; H 1.02 3.31 -2.21; Si -3.33 2.89 -5.63; H -4.63 2.26 -5.96; H -2.27 2.28 -6.47; H -3.41 4.34 -5.98; O -2.97 2.78 -4.04; Si -2.93 1.46 -3.00; H -1.53 0.40 -1.39; O -4.48 1.45 -2.32; Si -5.98 1.71 -2.91; H -6.33 0.73 -3.98; H -6.95 1.55 -1.80; H -6.11 3.08 -3.47; O -3.02 0.20 -4.14; Si -3.08 -1.40 -3.85; H -4.46 -1.89 -3.64; H -2.29 -1.73 -2.62; H -2.47 -2.14 -4.99"}]}], "rates": {"°C": [100, 200, 300, 400], "log10_rate_constant_cm3_per_molecule_and_s": {"ωB97M-V": [-42.6, -37.0, -33.4, -30.8], "PW6B95-D3(BJ)": [-42.2, -36.7, -33.1, -30.6], "PBE0-D3(BJ)": [-40.9, -35.7, -32.3, -29.9], "r²SCAN-D4": [-42.4, -36.9, -33.3, -30.7], "range": [1.7, 1.3, 1.1, 0.9]}, "ωB97M-V_log10_chance_per_collision": [-33.0, -27.5, -23.9, -21.4], "ωB97M-V_limited_at_300_°C_by": "a saddle", "ωB97M-V_tunnelling_factor_at_the_highest_saddle": [1.0, 1.0, 1.0, 1.0]}, "run_times": ["search over shapes, conformers and spins, with the learned potential OrbMol-v2, 3 runs (10 to 22 atoms): 25 to 74 s each on 4 vCPUs (AMD EPYC).", "ωB97X-D3(BJ) relaxations and vibrations, and single points in four functionals, in PySCF, 2 runs (17 to 22 atoms): 660 to 1,118 s each on 8 vCPUs (AMD EPYC).", "search over shapes, conformers and spins, with the learned potential OrbMol-v2 (29 atoms): 183 s on 16 vCPUs (AMD EPYC).", "ωB97X-D3(BJ) relaxations and vibrations, and single points in four functionals, in PySCF (29 atoms): 3,446 s on 16 vCPUs (AMD EPYC).", "ωB97X-D3(BJ) relaxations and vibrations, and single points in four functionals, in PySCF (10 atoms): 95 s on 4 vCPUs (AMD EPYC).", "search for a reaction's path, with the learned potential OrbMol-v2, 2 runs (39 atoms): 1,760 to 3,002 s each on 16 vCPUs (AMD EPYC, Intel Xeon).", "ωB97X-D3(BJ) saddle search and vibrations, and single points in four functionals, in PySCF (39 atoms): 5,442 s on 32 vCPUs (AMD EPYC)."]}